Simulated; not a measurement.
{"material": "amorphous Si₈₂Ta₁₃Mg₅ oxynitride with 39% N", "family": "silicate, aluminate and oxynitride glasses", "design": {"Al": 0, "Mg": 5, "Sr": 0, "La": 0, "Y": 0, "Sc": 0, "Ta": 13, "Ti": 0, "nitrogen": 39}, "nominal_atomic_percent": {"Si": 30.53, "Ta": 4.84, "Mg": 1.86, "O": 38.29, "N": 24.48}, "method": "One small cell of this glass, which a learned potential quenched from the melt. r²SCAN in the DFT code relaxed the atoms without spin, in a cell whose volume the potential had set, and HSE06 was run on the result. A gap lies between a cell's highest filled and lowest empty levels at Γ, so tail and defect states count. The formation energy is from the elements' crystals and O₂ and N₂ molecules, with no correction. The quench is many orders of magnitude faster than any real melt's, and the glass has no hydrogen or pores, so a deposited film may be denser or lighter. This composition may crystallise, unmix or lose nitrogen when it is really melted.", "check_against_measurements": "None of these values has been checked against measurements.", "atoms_in_the_cell": {"Mg": 1, "N": 20, "O": 31, "Si": 25, "Ta": 4}, "shows_crystalline_order": false, "formation_energy_ev_per_atom": -2.051, "r2scan_gap_ev": 2.347, "hse06_gap_ev": 3.362, "relaxation": {"converged": true, "steps": 16, "energy_change_ev": -0.388, "largest_force_left_ev_per_angstrom": 0.035}, "structure_from_the_learned_potential": {"cubic_cell_side_angstrom": 10.213, "positions_angstrom": {"Mg": [[2.204, 3.851, 7.298]], "N": [[6.571, 8.491, 6.357], [6.891, 0.985, 2.742], [1.14, 6.881, 6.944], [4.704, 4.022, 1.497], [2.64, 2.093, 2.285], [9.076, 9.266, 2.926], [3.781, 4.514, 6.118], [8.425, 9.274, 8.157], [2.625, 1.906, 7.589], [0.307, 8.034, 4.518], [3.237, 1.202, 4.833], [7.567, 7.059, 8.79], [4.672, 0.466, 7.403], [1.146, 7.513, 1.796], [7.076, 5.14, 1.917], [0.547, 4.181, 8.518], [5.356, 2.808, 3.994], [8.665, 3.711, 3.382], [2.042, 4.773, 0.859], [9.309, 1.713, 8.296]], "O": [[2.452, 9.428, 6.729], [2.052, 7.683, 9.81], [3.529, 0.839, 10.029], [0.726, 2.39, 0.221], [9.629, 8.105, 0.159], [5.945, 5.049, 9.585], [0.668, 10.004, 9.473], [7.352, 9.114, 0.697], [9.586, 4.609, 0.853], [0.986, 2.98, 4.381], [5.341, 9.788, 4.931], [3.843, 6.715, 1.494], [6.121, 5.683, 7.038], [0.873, 0.502, 3.878], [3.809, 6.641, 7.916], [9.442, 0.043, 5.841], [4.418, 7.203, 5.554], [1.719, 9.895, 1.377], [8.743, 6.99, 6.279], [3.062, 4.348, 3.486], [8.977, 0.857, 0.816], [8.045, 4.291, 8.218], [9.121, 6.444, 2.759], [6.804, 2.78, 0.684], [5.338, 5.295, 4.077], [9.322, 3.297, 6.171], [5.966, 7.679, 3.441], [4.831, 2.805, 9.097], [4.187, 10.208, 2.146], [0.096, 5.345, 4.931], [7.215, 0.955, 6.641]], "Si": [[3.93, 1.544, 8.606], [8.209, 8.421, 9.678], [3.125, 0.727, 6.493], [10.034, 1.174, 9.805], [3.069, 3.776, 1.942], [10.057, 7.739, 2.876], [6.0, 10.115, 6.557], [1.898, 1.733, 3.876], [6.979, 5.487, 8.431], [0.659, 4.029, 10.205], [9.973, 9.671, 4.398], [8.041, 10.159, 1.835], [2.946, 0.689, 1.303], [7.86, 7.881, 7.283], [9.826, 3.809, 4.706], [8.691, 0.492, 7.245], [4.556, 5.921, 6.633], [0.929, 8.762, 0.443], [5.554, 3.642, 0.069], [5.643, 8.076, 4.97], [4.296, 4.115, 4.566], [8.748, 5.014, 2.175], [2.274, 6.521, 1.061], [0.043, 6.799, 5.67], [9.387, 3.436, 7.82]], "Ta": [[6.862, 3.035, 2.622], [5.466, 6.022, 2.382], [2.357, 7.846, 7.808], [4.939, 0.938, 3.586]]}}, "structure_relaxed_by_dft": {"cubic_cell_side_angstrom": 10.213, "positions_angstrom": {"Mg": [[2.167, 3.934, 7.275]], "N": [[6.532, 8.551, 6.362], [7.176, 0.997, 2.612], [0.979, 6.994, 7.084], [4.823, 3.854, 1.539], [2.69, 2.044, 2.394], [9.112, 9.138, 2.878], [3.792, 4.592, 6.093], [8.45, 9.24, 8.143], [2.644, 2.027, 7.686], [0.344, 8.034, 4.553], [2.956, 1.246, 4.938], [7.591, 7.027, 8.759], [4.563, 0.452, 7.409], [1.205, 7.465, 1.834], [7.127, 5.54, 1.718], [0.496, 4.184, 8.529], [5.295, 2.702, 4.067], [8.539, 3.776, 3.39], [2.095, 4.695, 0.861], [9.395, 1.663, 8.248]], "O": [[2.235, 9.534, 6.739], [2.099, 7.589, 9.87], [3.499, 0.886, 10.036], [0.817, 2.309, 0.174], [9.683, 8.067, 0.155], [5.872, 5.031, 9.527], [0.857, 9.863, 9.372], [7.385, 9.047, 0.658], [9.618, 4.513, 0.894], [0.876, 3.085, 4.289], [5.258, 9.876, 4.959], [3.897, 6.637, 1.461], [6.068, 5.785, 7.052], [0.675, 0.562, 3.82], [3.7, 6.849, 7.778], [9.304, 0.014, 5.781], [4.442, 7.205, 5.417], [1.743, 9.862, 1.39], [8.657, 7.023, 6.212], [3.156, 4.384, 3.471], [9.159, 0.65, 0.683], [7.978, 4.245, 8.179], [9.284, 6.309, 2.876], [7.044, 2.958, 0.705], [5.558, 5.198, 4.064], [9.285, 3.267, 6.162], [6.024, 7.756, 3.441], [5.046, 2.682, 9.136], [4.274, 0.058, 2.133], [0.091, 5.346, 5.083], [7.147, 0.98, 6.772]], "Si": [[3.976, 1.591, 8.64], [8.26, 8.362, 9.653], [2.981, 0.773, 6.626], [10.194, 1.066, 9.697], [3.163, 3.758, 1.953], [10.12, 7.662, 2.911], [5.934, 10.155, 6.596], [1.688, 1.779, 3.862], [6.947, 5.479, 8.416], [0.676, 3.964, 10.209], [9.895, 9.624, 4.382], [8.171, 10.06, 1.737], [2.974, 0.651, 1.31], [7.811, 7.889, 7.272], [9.706, 3.873, 4.709], [8.66, 0.469, 7.242], [4.514, 6.031, 6.599], [0.988, 8.673, 0.479], [5.685, 3.627, 0.085], [5.646, 8.154, 4.945], [4.375, 4.163, 4.57], [8.692, 5.031, 2.129], [2.33, 6.468, 1.063], [10.201, 6.84, 5.719], [9.361, 3.411, 7.821]], "Ta": [[6.867, 2.814, 2.633], [5.55, 6.093, 2.418], [2.194, 8.001, 7.881], [4.488, 1.016, 3.755]]}}, "run_times": ["a learned potential's quench at 7 K/ps in LAMMPS, 4 melts to a run, 4 runs (397 to 403 atoms): 5,185 to 5,929 s each on 4 vCPUs (AMD EPYC).", "a learned potential's quench of 6 small cells in LAMMPS (81 atoms): 367 s on 4 vCPUs (AMD EPYC).", "r²SCAN relaxation, 6 runs (80 to 83 atoms): 25 to 115 s each on 16 vCPUs (AMD EPYC).", "r²SCAN single point, 6 runs (80 to 83 atoms): 6 to 18 s each on 16 vCPUs (AMD EPYC, Intel Xeon).", "HSE06 single point, 6 runs (80 to 83 atoms): 13 to 35 s each on 16 vCPUs (AMD EPYC, Intel Xeon)."]}